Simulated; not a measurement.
{"material": "amorphous Ge₂₆S₃₇Se₃₇", "family": "chalcogenide glasses", "design": {"Ge": 26, "As": 0, "Sb": 0, "Si": 0, "Ga": 0, "chalcogens": {"Se": 50, "S": 50}}, "nominal_atomic_percent": {"Ge": 26, "S": 37.0, "Se": 37.0}, "method": "One small cell of this glass, which a learned potential quenched from the melt. r²SCAN-D3 in the DFT code relaxed the atoms without spin, in a cell whose volume the potential had set, and HSE06 was run on the result. A gap lies between a cell's highest filled and lowest empty levels at Γ. The gap without tail states leaves about four orbitals per hundred atoms out of each band. The formation energy is from the elements' crystals, with no correction. The quench is many orders of magnitude faster than any real melt's, and the glass has no hydrogen or pores, so a deposited film may be denser or lighter. This composition may crystallise or unmix when it is really melted. In tests r²SCAN-D3 lowered the potential's resting cells by 20 to 75 meV/atom, so the potential's structures are approximate.", "check_against_measurements": "None of these values has been checked against measurements.", "atoms_in_the_cell": {"Ge": 21, "S": 30, "Se": 30}, "shows_crystalline_order": false, "formation_energy_ev_per_atom": -0.172, "r2scan_gap_ev": 1.552, "r2scan_gap_without_tail_states_ev": 2.182, "hse06_gap_ev": 2.257, "hse06_gap_without_tail_states_ev": 2.873, "relaxation": {"converged": true, "steps": 19, "energy_change_ev": -1.977, "largest_force_left_ev_per_angstrom": 0.053}, "structure_from_the_learned_potential": {"cubic_cell_side_angstrom": 13.736, "positions_angstrom": {"Ge": [[5.495, 7.876, 4.764], [6.12, 10.324, 12.716], [8.73, 0.81, 9.16], [6.897, 5.816, 2.544], [6.452, 6.902, 12.569], [2.779, 0.415, 11.118], [3.937, 5.411, 11.937], [11.44, 11.726, 5.278], [1.089, 11.354, 5.258], [10.486, 5.185, 6.625], [3.696, 9.497, 7.193], [3.128, 2.835, 6.255], [3.6, 0.071, 5.751], [3.215, 10.708, 10.37], [5.26, 1.323, 8.578], [12.465, 11.44, 11.243], [7.482, 11.769, 1.262], [0.155, 0.751, 12.766], [9.522, 3.498, 3.437], [9.1, 13.46, 3.069], [10.678, 11.41, 8.817]], "S": [[10.678, 10.19, 10.709], [12.61, 12.474, 9.261], [13.272, 12.876, 5.795], [10.745, 1.789, 8.943], [4.309, 7.305, 13.087], [0.219, 9.707, 4.007], [3.068, 3.876, 13.34], [10.538, 5.18, 2.318], [7.336, 12.213, 12.812], [10.814, 6.936, 5.259], [4.819, 9.856, 9.101], [6.873, 13.342, 2.73], [7.495, 7.495, 3.884], [9.615, 11.606, 1.904], [1.703, 10.508, 7.238], [2.12, 4.625, 5.381], [9.78, 13.26, 5.185], [4.642, 1.887, 4.907], [7.165, 8.758, 11.504], [2.314, 12.597, 9.607], [1.808, 1.076, 6.628], [0.099, 1.03, 2.337], [1.433, 4.999, 0.095], [7.306, 2.018, 7.941], [0.366, 10.176, 12.121], [7.314, 3.826, 3.502], [4.958, 13.12, 7.4], [3.947, 10.837, 12.473], [1.767, 1.999, 2.993], [8.632, 12.375, 8.661]], "Se": [[5.333, 10.081, 5.577], [10.382, 3.047, 5.606], [10.934, 10.042, 6.887], [4.031, 3.374, 8.357], [10.668, 2.384, 11.086], [0.478, 5.721, 11.944], [11.999, 13.013, 12.928], [9.287, 5.573, 9.995], [4.546, 5.505, 2.418], [0.914, 1.888, 10.813], [10.005, 1.636, 2.011], [12.401, 5.102, 8.063], [2.96, 12.245, 4.102], [2.209, 5.621, 10.328], [2.229, 13.5, 13.331], [3.115, 7.183, 7.129], [1.298, 9.258, 10.358], [13.19, 2.316, 0.679], [12.055, 10.594, 3.259], [8.025, 6.185, 0.467], [11.509, 6.308, 9.853], [8.521, 1.393, 11.453], [0.701, 3.731, 3.954], [6.221, 9.784, 1.308], [12.068, 5.905, 3.756], [3.806, 7.605, 3.125], [5.247, 6.351, 6.566], [8.479, 5.691, 7.79], [6.094, 5.076, 11.054], [5.105, 0.946, 10.945]]}}, "structure_relaxed_by_dft": {"cubic_cell_side_angstrom": 13.736, "positions_angstrom": {"Ge": [[5.3, 7.561, 4.894], [6.18, 10.212, 12.825], [9.0, 0.883, 9.193], [6.942, 5.62, 2.601], [6.231, 6.83, 12.74], [2.919, 0.289, 11.196], [3.63, 5.465, 12.087], [11.403, 11.489, 5.276], [1.084, 11.32, 5.311], [10.439, 5.466, 6.368], [3.587, 9.429, 7.274], [3.044, 2.824, 6.439], [3.561, 0.088, 5.872], [3.191, 10.46, 10.595], [5.37, 1.227, 8.667], [12.531, 11.627, 11.245], [7.679, 11.746, 1.17], [0.32, 0.971, 12.62], [9.823, 3.445, 3.276], [9.319, 13.376, 3.003], [10.794, 11.464, 8.857]], "S": [[10.707, 10.387, 10.811], [12.718, 12.533, 9.206], [13.187, 12.8, 5.658], [10.886, 1.948, 8.678], [4.12, 7.313, 13.257], [0.213, 9.54, 4.26], [2.423, 4.202, 13.519], [10.743, 5.119, 2.07], [7.507, 12.015, 12.704], [10.827, 7.106, 4.866], [4.7, 9.606, 9.206], [7.119, 13.401, 2.561], [7.378, 7.197, 4.151], [9.865, 11.668, 1.663], [1.684, 10.601, 7.339], [1.983, 4.495, 5.379], [9.646, 12.885, 5.144], [4.5, 1.918, 4.988], [7.075, 8.578, 11.599], [2.327, 12.371, 9.853], [1.766, 1.026, 6.804], [0.106, 1.263, 2.061], [1.062, 5.726, 13.548], [7.385, 2.069, 8.2], [0.372, 10.488, 12.315], [7.598, 3.6, 3.3], [4.98, 13.099, 7.448], [4.067, 10.864, 12.606], [1.792, 2.027, 2.834], [8.851, 12.539, 8.455]], "Se": [[5.27, 9.802, 5.643], [10.694, 3.268, 5.463], [10.94, 9.946, 7.031], [4.044, 3.205, 8.538], [11.003, 2.652, 10.816], [0.142, 5.593, 11.541], [12.187, 13.262, 12.907], [8.9, 5.738, 9.539], [4.635, 5.111, 2.654], [1.15, 1.779, 10.554], [10.433, 1.487, 2.075], [12.086, 5.424, 8.115], [2.947, 12.278, 4.194], [2.136, 5.881, 10.258], [2.352, 0.056, 13.475], [2.696, 7.265, 6.968], [1.31, 9.024, 10.952], [13.22, 2.617, 0.377], [12.088, 10.311, 3.309], [7.956, 6.389, 0.586], [10.91, 6.897, 9.538], [9.25, 1.178, 11.526], [0.552, 3.271, 4.286], [6.305, 9.865, 1.443], [12.156, 6.047, 3.487], [3.838, 7.269, 3.054], [4.76, 6.161, 6.734], [8.332, 6.15, 7.282], [5.817, 4.92, 11.377], [5.232, 0.816, 11.002]]}}, "run_times": ["a learned potential's quench at 0.5 K/ps in LAMMPS, 4 melts to a run, 4 runs (400 atoms): 4,132 to 4,246 s each on 4 vCPUs (Intel Xeon).", "a learned potential's quench of 6 small cells in LAMMPS (81 atoms): 238 s on 4 vCPUs (AMD EPYC).", "r²SCAN-D3 relaxation, 6 runs (81 atoms): 104 to 947 s each on 16 vCPUs (AMD EPYC, Intel Xeon).", "r²SCAN-D3 single point, 6 runs (81 atoms): 8 to 13 s each on 16 vCPUs (AMD EPYC, Intel Xeon).", "HSE06 single point, 6 runs (81 atoms): 24 to 53 s each on 16 vCPUs (AMD EPYC, Intel Xeon)."]}